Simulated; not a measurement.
{"formula": "Sc8GeTe3", "space_group": "Pm", "property": "magnetic ground state among collinear orders", "method": {"name": "r²SCAN", "program": "dft", "known_error": "On metals with no moment on V to Ni or in an f shell in our tests, it told rightly whether a magnet has a net moment or is an antiferromagnet in 4 of 7, gave moments to 7 of 18 that have no magnetic order, and made weak magnets' moments several times too large. Its competing phases and elements may have used any of our builds. Put on one zero, their energies agreed within 0.13 meV per atom in nine of ten, but about one magnetic run in fifty ended in another state."}, "notes": ["The moments are spins alone, and a site's is that within a sphere whose radius is about 0.4 of its atom's shortest bond.", "A label such as Sc13 counts that element's sites, in the structure's order.", "The values with spin–orbit coupling rest on a further run, with no atom moved and the spins started along c. All the others leave it out."], "caution": "Some of these results are doubtful; see the notes after them.", "values": {"magnetic_order": "antiferromagnetic", "kind_of_order_is_decided_in_this_method": false, "net_moment_μB_per_formula_unit": 0.0, "site_moments_μB": {"Sc13": [0.05, -0.05], "Sc15": [0.06, -0.06], "Sc17": [0.12, -0.12], "Sc18": [0.16, -0.16], "Sc19": [0.17, -0.17], "Sc20": [0.13, -0.13], "Sc22": [0.04, -0.04], "Sc23": [0.06, -0.06], "Sc24": [0.04, -0.04]}, "with_spin_orbit": {"sizes_of_spin_moments_μB": {"Sc": {"from": 0.0, "to": 0.17}}}, "without_it_on_the_same_k_points": {"sizes_of_spin_moments_μB": {"Sc": {"from": 0.0, "to": 0.17}}}, "list_of_orders": [{"order": "the ground state's order (spins opposed in all of the Sc18–Sc18 pairs at 3.98 Å and all of the Sc19–Sc19 pairs at 3.98 Å)", "energy_meV_per_magnetic_atom": -1.9}, {"order": "parallel spins on Sc23 with Sc17, Sc18, Sc19 and Sc20 opposed (0.2 μB on only 1/8 of the Sc)", "energy_meV_per_magnetic_atom": -1.4}, {"order": "another order", "energy_meV_per_magnetic_atom": -1.2}, {"order": "parallel spins (0.2 μB on only 1/4 of the Sc)", "energy_meV_per_magnetic_atom": 0}]}, "structure": {"cell": {"a": 10.648, "b": 3.982, "c": 19.679, "beta": 90.08}, "sites": [["Sc", "1a", 0, 0, 0], ["Sc", "1a", 0.0047, 0, 0.4979], ["Sc", "1a", 0.1457, 0, 0.267], ["Sc", "1a", 0.2856, 0, 0.61], ["Sc", "1a", 0.3236, 0, 0.4082], ["Sc", "1a", 0.3663, 0, 0.8062], ["Sc", "1a", 0.4213, 0, 0.1658], ["Sc", "1a", 0.5933, 0, 0.6648], ["Sc", "1a", 0.6328, 0, 0.2951], ["Sc", "1a", 0.6847, 0, 0.9121], ["Sc", "1a", 0.7121, 0, 0.1186], ["Sc", "1a", 0.8601, 0, 0.7676], ["Sc", "1b", 0.0824, 0.5, 0.3778], ["Sc", "1b", 0.1276, 0.5, 0.7506], ["Sc", "1b", 0.1821, 0.5, 0.1355], ["Sc", "1b", 0.212, 0.5, 0.9276], ["Sc", "1b", 0.3609, 0.5, 0.277], ["Sc", "1b", 0.5008, 0.5, 0.0486], ["Sc", "1b", 0.5054, 0.5, 0.5432], ["Sc", "1b", 0.6483, 0.5, 0.7812], ["Sc", "1b", 0.7929, 0.5, 0.4262], ["Sc", "1b", 0.8224, 0.5, 0.6357], ["Sc", "1b", 0.8719, 0.5, 0.2491], ["Sc", "1b", 0.9198, 0.5, 0.8811], ["Ge", "1a", 0.1046, 0, 0.8502], ["Ge", "1a", 0.8984, 0, 0.3483], ["Ge", "1b", 0.6061, 0.5, 0.1962], ["Te", "1a", 0.0287, 0, 0.6489], ["Te", "1a", 0.2839, 0, 0.0357], ["Te", "1a", 0.7221, 0, 0.534], ["Te", "1a", 0.9762, 0, 0.1494], ["Te", "1b", 0.2196, 0.5, 0.5071], ["Te", "1b", 0.3951, 0.5, 0.6985], ["Te", "1b", 0.4783, 0.5, 0.899], ["Te", "1b", 0.5296, 0.5, 0.3949], ["Te", "1b", 0.785, 0.5, 0.0115]], "relaxed_in": "r²SCAN", "starting_structure": "a guess, made by putting other elements into another crystal's structure, and relaxing or resizing it with learned potentials"}, "ground_state": {"method": "r²SCAN", "program": "dft", "energy_above_hull_meV_per_atom": 0}, "notes_on_the_results": {"notes": ["By their coarse meshes of k-points, the list's energies can be several meV off.", "The magnetic order is undecided, since the lowest states are too close to rank with confidence. The values are for one of them. Spins are opposed in all of the Sc17–Sc17 pairs at 3.98 Å and in all of the Sc18–Sc18 pairs at 3.98 Å. The spins form (112) layers 1.0 to 1.3 Å apart, three up and three down. DFT often gives a metal weak moments that the real one lacks, so this one's may not be real.", "This is the lowest state found from nine collinear starts. The list's distances and energies, per magnetic atom, are from rougher runs with fewer k-points, on the structure relaxed from parallel spins. With the two compared states relaxed and with the full k-points, this state lies 1.9 meV per magnetic atom below the state that is the list's zero. The list leaves out further states, from −0.7 up. The atoms that count as magnetic here are 1/6 of the Sc."]}}